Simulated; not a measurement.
{"series": "Pairs of Y on a site of Hf with a defect on a site of Zr in polar Hf0.5Zr0.5O2 with its cations ordered, at the charge 0", "what_changes": "the partner", "about": "These values are gathered from the members' own records, and the series may have further members that aren't given here. A pair of members is compared in the methods that have both. The methods disagree on it if two put it in opposite orders, each by more than any stated margin, and it's otherwise too close to tell if one is within that margin. Signs are counted likewise. A percentage is null where the mean size is within the margin. Agreement between methods doesn't show that they're right.", "quantities": [{"quantity": "the relaxation volume, in Å³", "methods_and_checks": ["Plane-wave PAW DFT, from supercells' stresses, with each method on its own lattice. Against measurements, and as a share of their mean size, HSE06 missed the volumes of 12 dopants in Si, Ge, GaAs and diamond by 20% on average, the pressure shifts of 16 levels in Si, Ge, GaAs and InP by 19%, and the traceless dipoles of 6 defects in Si and diamond by 26%, with every clear sign right. Most of those levels' shifts are largely the band's own. No other host was checked, and so no oxide or nitride."], "members": [{"member": "Al on a site of Zr", "HSE06": 6.5, "DD-r²SCAN": 6.3, "r²SCAN": 6.5}, {"member": "La on a site of Zr", "HSE06": 20.9, "DD-r²SCAN": 20.7, "r²SCAN": 21.0}, {"member": "Y on a site of Zr", "HSE06": 17.2, "DD-r²SCAN": 17.2, "r²SCAN": 17.5}], "agreement": {"margin": 0.7, "all methods": {"on_each_member's_sign": {"agree": 3, "disagree": 0}, "on_each_pair's_order": {"agree": 3, "disagree": 0}}, "DD-r²SCAN against HSE06": {"on_each_member's_sign": {"agree": 3, "disagree": 0}, "on_each_pair's_order": {"agree": 3, "disagree": 0}, "mean_difference": -0.133, "mean_absolute_difference_as_percent_of_the_mean_size": 0.9, "mean_absolute_difference_in_changes_between_members_as_percent_of_their_mean_size": 1.4}, "r²SCAN against HSE06": {"on_each_member's_sign": {"agree": 3, "disagree": 0}, "on_each_pair's_order": {"agree": 3, "disagree": 0}, "mean_difference": 0.133, "mean_absolute_difference_as_percent_of_the_mean_size": 0.9, "mean_absolute_difference_in_changes_between_members_as_percent_of_their_mean_size": 2.1}}}]}